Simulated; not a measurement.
{"material": "C2/m CuAl(001) on Amm2 KNbO₃(010)", "family": "metals on semiconductors and insulators", "design": {"substrate": "KNbO3", "film": "CuAl", "fit": 1}, "method": "One abrupt interface between two stoichiometric slabs in vacuum, at 0 K, with the film strained to the substrate. Indices are on the axes of each space group's standard setting. Each crystal was relaxed beforehand in r²SCAN+rVV10 in VASP. The learned potential PET-MAD ranked its faces and endings, and with D3 chose the arrangement, and but for magnetic metals and some other magnets set the film's thinning and inner displacements and each slab's far face, which DFT holds as they are. r²SCAN+rVV10 in our DFT code (PAW, 480 eV, dipole correction) relaxed up to 6 Å on each side of the interface, and the same atoms of each slab alone, for up to three pairs of endings. The values are those of the pair with the highest work of separation less the cost of its two cuts, which is the potential's less what the bare slabs gain in DFT. Band edges are those of the unstrained bulk crystals in HSE06, plus any spin–orbit shift from r²SCAN in VASP, lined up by the atoms' potentials in each slab's middle, and followed to the interface along any field there.", "check_against_measurements": {"summary": "The barriers were compared with published measurements on 249 pairs, whatever face was measured and with a pair's two barriers related by its measured gap, and were 0.45 eV off for electrons and 0.53 for holes (root mean square), with the largest misses on wide gaps. Their differences between two substrates under one metal beat predicting none, though for electrons only narrowly without the gaps of over 5 eV, but those between two metals on one substrate didn't: they were 0.44 eV off against 0.38, though 70% of those measured at 0.2 eV or more had the right sign. The works were compared with those of 62 pairs, mostly from liquid drops on ceramics or glass and then raised by 28% (the median by which the solid metals' calculated surface energies exceed their liquids' measured surface tensions), and were 0.76 J/m² too high on average, most of all on nitrides, SiC and diamond, and their differences were worse than predicting none (1.04 against 0.54 J/m²). The dipole is unchecked. Where two metals' barriers were calculated to differ by 0.65 eV or more, the measured difference was typically a third of that, so a ranking of metals is the calculation's, and may not hold in real contacts. The 25 electron barriers that were calculated at 0.6 eV or less, with 1.5 eV or more for holes, were 0.5 eV too low on average. About a fifth of the library was added after this comparison: most of its magnets, ordered alloys and semimetals, every crystal of over 24 atoms, and those with Pr, Nd or a noble gas. Eleven electron barriers with those metals, seven of them Cr's, were then 0.77 eV off, or 0.43 without Cr on BN, which was 2.2 eV too low. Three more were stopped unfinished.", "properties": {"electron barrier": {"bar": "missed, with an error in a change of substrate of 0.63 eV, against a bar of 0.40 and 1.31 for predicting no change", "least_change_taken_as_resolved": "0.65 eV"}, "hole barrier": {"bar": "missed, with an error in a change of substrate of 0.80 eV, against a bar of 0.40 and 1.71 for predicting no change", "least_change_taken_as_resolved": "0.8 eV"}}, "failed": {"a barrier's change between two metals on one substrate": "an error of 0.44 eV, against a bar of 0.40 and 0.38 for predicting no change", "work of separation": "an error in a change of 1.04 J/m², against a bar of 0.45 and 0.54 for predicting no change"}}, "known_limit": "Against measurements of liquid metals on crystals with a gap, this method's works of separation did worse than predicting no change. They are those of ideal, clean faces, and can be many times the measured ones, above all on diamond, SiC and nitrides.", "warnings": ["Nothing tests how far the two crystals would react in time, or whether this interface could be grown. Other faces, endings or oxygen contents can give very different values."], "caution": "Some of these results are doubtful; see the notes after them.", "substrate": {"formula": "KNbO3", "space_group": "Amm2", "lattice_lengths_A": [3.965, 5.683, 5.701], "face": "(010)", "cells_in_the_ending": 1, "outer_planes_before_relaxing": "O, KNbO at 1.4 Å, O₂ at 2.8 Å (the cut goes through a plane of O₂, and leaves it partly filled, with O)", "on_the_relaxed_bare_face": "each element's outermost atom lies at a depth of 0.0 Å for O, 0.9 Å for K and 1.4 Å for Nb", "hse06_gap_eV": 3.29, "r2scan_rvv10_gap_without_spin_orbit_coupling_eV": 2.38, "spin_orbit_coupling_included": true, "bare_ionisation_energy_eV": 7.58, "bare_electron_affinity_eV": 4.29}, "film": {"formula": "CuAl", "space_group": "C2/m", "lattice_lengths_A": [11.932, 4.062, 6.834], "face": "(001)", "cells_in_the_ending": 1, "outer_planes_before_relaxing": "CuAl₂, Cu₂ at 1.3 Å, Al₂ at 2.7 Å", "on_the_relaxed_bare_face": "each element's outermost atom lies at a depth of 0.0 Å for Al and 0.0 Å for Cu", "note": "The lattice lengths are the unstrained crystal's, and the bare levels the strained film's.", "bare_work_function_eV": 3.9}, "fit": "2 cells of CuAl(001) on 2 of KNbO₃(010), with [010] along [100], in 45.2 Å² and 130 atoms; the film is strained by −2.4% and −4.4% in the plane and +3.2% along its normal", "values": {"electron_barrier_eV": -0.11, "hole_barrier_eV": 3.4, "work_of_separation_J_per_m2": 1.54, "shortest_distance_across_A": 1.75, "interface_dipole_eV": -0.28}, "standard_errors": {"electron_barrier_eV": 0.2, "hole_barrier_eV": 0.2, "interface_dipole_eV": 0.2}, "definitions": {"electron_barrier_eV": "The substrate's conduction edge less the Fermi level.", "hole_barrier_eV": "The Fermi level less the substrate's valence edge.", "work_of_separation_J_per_m2": "The energy to part the interface into two relaxed slabs, with the film still strained.", "shortest_distance_across_A": "The shortest distance between an atom of the substrate and one of the film.", "interface_dipole_eV": "How far joining raises the film's levels against the substrate's, from where a common vacuum level puts them.", "standard_errors": "Rough allowances for tied endings, a field in a slab, charge in r²SCAN's bands or a semimetal's gap on the k-mesh. They aren't statistical, and leave out the method's own error."}, "search": ["the learned potential PET-MAD, with D3's dispersion, relaxed 48 placings of 3 pairs of endings, and has a work of separation of 1.62 J/m² for this one", "KNbO₃ ends, before relaxing and in one cell of its face, in O, KNbO at 1.4 Å, O₂ at 2.8 Å (the cut goes through a plane of O₂, and leaves it partly filled, with O)", "CuAl ends, before relaxing and in one cell of its face, in CuAl₂, Cu₂ at 1.3 Å, Al₂ at 2.7 Å"], "other_endings": ["in the same DFT with CuAl ending in Cu₂, Al₂ at 1.4 Å, Al at 1.7 Å, Cu₂ at 3.0 Å, which ranks 0.52 J/m² behind: electron barrier −0.12 eV, hole barrier 3.41 eV, dipole +0.32 eV and work of separation 1.01 J/m², with a bare work function of 4.49 eV for CuAl and Cu–O nearest across (its joined cell's furthest atom, of O, moved 0.46 Å; less sure, for charge in r²SCAN's own bands and a negative barrier)", "in the same DFT with CuAl ending in Cu₂, CuAl₂ at 1.3 Å, Cu₂ at 2.7 Å, which ranks 0.75 J/m² behind: electron barrier −0.13 eV, hole barrier 3.42 eV, dipole +0.65 eV and work of separation 0.84 J/m², with a bare work function of 4.81 eV for CuAl and Cu–O nearest across (its joined cell's furthest atom, of O, moved 0.47 Å; less sure, for charge in r²SCAN's own bands and a negative barrier)"], "bonding": "shortest distance across 1.75 Å (Al–O, the film's atom first); contacts within 1.17 times their covalent radii and 0.7 Å of both atoms' shortest: Al–O 4.4 per nm² at 1.75–1.77 Å, Cu–K 6.6 per nm² at 3.30–3.87 Å, Al–K 4.4 per nm² at 3.71–3.75 Å", "structure": {"cell_A": [[3.965, 0.0, 0.0], [0.0, 11.403, 0.0], [0.0, 0.0, 51.2]], "symbols": "O K Nb O O O K Nb O O O K Nb O O O K Nb O O O K Nb O O O K Nb O O O K Nb O O O K Nb O O O K Nb O O O K Nb O O O K Nb O O O K Nb O O O K Nb O O O K Nb O O Cu Cu Al Al Al Cu Cu Al Cu Al Cu Cu Al Al Al Cu Cu Al Cu Al Cu Cu Al Al Al Cu Cu Al Cu Al Cu Cu Al Al Al Cu Cu Al Cu Al Cu Cu Al Al Al Cu Cu Al Cu Al Cu Cu Al Al Al Cu Cu Al Cu Al", "substrate_atoms": 70, "positions_from_the_learned_potential_A": [[1.98, 1.57, 6.82], [0.0, 5.73, 7.79], [1.98, 2.7, 8.18], [3.97, 3.1, 8.08], [1.98, 1.57, 9.61], [1.98, 4.51, 9.41], [0.0, 2.86, 10.97], [2.0, 5.6, 10.92], [3.96, 0.09, 10.95], [1.98, 4.35, 12.34], [1.98, 1.5, 12.36], [0.0, 5.68, 13.77], [1.98, 2.76, 13.77], [0.0, 2.94, 13.77], [1.98, 1.5, 15.18], [1.98, 4.35, 15.21], [0.0, 2.83, 16.61], [1.98, 5.61, 16.61], [0.0, 0.09, 16.61], [1.98, 4.35, 18.02], [1.98, 1.5, 18.05], [0.0, 5.68, 19.45], [1.98, 2.76, 19.45], [0.0, 2.94, 19.45], [1.98, 1.46, 20.92], [1.98, 4.31, 20.94], [0.01, 2.82, 22.26], [1.99, 5.68, 22.21], [3.96, 0.04, 22.35], [1.98, 4.34, 23.79], [1.96, 1.37, 23.86], [0.02, 5.7, 25.55], [2.03, 2.93, 24.98], [3.95, 2.75, 25.11], [1.95, 3.79, 26.67], [1.98, 7.27, 6.82], [0.0, 0.03, 7.79], [1.98, 8.4, 8.18], [3.97, 8.81, 8.08], [1.98, 7.27, 9.61], [1.98, 10.22, 9.41], [0.0, 8.56, 10.97], [2.0, 11.3, 10.92], [3.96, 5.79, 10.95], [1.98, 10.06, 12.34], [1.98, 7.21, 12.36], [0.0, 11.39, 13.77], [1.98, 8.46, 13.77], [0.0, 8.64, 13.77], [1.98, 7.21, 15.18], [1.98, 10.06, 15.21], [0.0, 8.53, 16.61], [1.98, 11.31, 16.61], [0.0, 5.79, 16.61], [1.98, 10.06, 18.02], [1.98, 7.21, 18.05], [0.0, 11.39, 19.45], [1.98, 8.46, 19.45], [0.0, 8.64, 19.45], [1.98, 7.14, 20.91], [1.98, 9.99, 20.97], [0.01, 8.57, 22.28], [1.98, 11.36, 22.3], [3.96, 5.74, 22.36], [1.97, 10.05, 23.84], [1.99, 7.14, 23.8], [0.0, 0.03, 25.18], [2.02, 8.48, 25.03], [3.95, 8.73, 25.17], [1.96, 7.51, 26.65], [1.96, 2.28, 44.38], [3.94, 3.87, 44.34], [1.96, 0.16, 43.08], [3.94, 1.98, 43.01], [1.96, 4.04, 42.73], [3.94, 0.33, 41.35], [1.96, 1.9, 41.35], [3.94, 5.36, 40.05], [1.96, 3.96, 40.02], [3.94, 2.57, 40.02], [3.94, 0.35, 38.73], [1.96, 1.9, 38.67], [1.96, 3.91, 37.37], [1.96, 0.12, 37.15], [3.94, 2.03, 36.93], [3.94, 4.04, 35.64], [1.96, 5.59, 35.57], [1.96, 3.38, 34.27], [3.94, 1.98, 34.26], [1.96, 0.59, 34.25], [3.94, 4.06, 32.94], [1.96, 5.62, 32.92], [3.94, 1.91, 31.64], [1.96, 3.88, 31.34], [1.96, 0.03, 31.12], [1.96, 2.05, 29.84], [3.94, 3.56, 29.83], [3.94, 1.34, 28.68], [1.96, 11.37, 28.41], [1.96, 4.22, 28.37], [3.94, 7.98, 44.38], [1.96, 9.58, 44.34], [3.94, 5.86, 43.08], [1.96, 7.68, 43.01], [3.94, 9.74, 42.73], [1.96, 6.03, 41.35], [3.94, 7.6, 41.35], [1.96, 11.06, 40.05], [3.94, 9.66, 40.02], [1.96, 8.27, 40.02], [1.96, 6.05, 38.73], [3.94, 7.6, 38.67], [3.94, 9.61, 37.37], [3.94, 5.82, 37.15], [1.96, 7.73, 36.93], [1.96, 9.74, 35.64], [3.94, 11.29, 35.57], [3.94, 9.08, 34.27], [1.96, 7.69, 34.26], [3.94, 6.29, 34.25], [1.96, 9.78, 32.94], [3.94, 11.31, 32.93], [1.96, 7.63, 31.61], [3.94, 9.53, 31.4], [3.94, 5.8, 31.27], [3.94, 7.78, 29.83], [1.96, 9.29, 29.8], [1.95, 7.12, 28.38], [3.93, 5.66, 28.82], [3.94, 9.96, 28.56]], "relaxed_positions_A": [[1.98, 1.57, 6.82], [0.0, 5.73, 7.79], [1.98, 2.7, 8.18], [3.97, 3.1, 8.08], [1.98, 1.57, 9.61], [1.98, 4.51, 9.41], [0.0, 2.86, 10.97], [2.0, 5.6, 10.92], [3.96, 0.09, 10.95], [1.98, 4.35, 12.34], [1.98, 1.5, 12.36], [0.0, 5.68, 13.77], [1.98, 2.76, 13.77], [0.0, 2.94, 13.77], [1.98, 1.5, 15.18], [1.98, 4.35, 15.21], [0.0, 2.83, 16.61], [1.98, 5.61, 16.61], [0.0, 0.09, 16.61], [1.98, 4.35, 18.02], [1.98, 1.5, 18.05], [0.0, 5.68, 19.45], [1.98, 2.76, 19.45], [0.0, 2.94, 19.45], [1.98, 1.47, 20.91], [1.98, 4.32, 20.92], [0.0, 2.82, 22.26], [1.99, 5.67, 22.2], [3.96, 0.04, 22.33], [1.98, 4.33, 23.77], [1.97, 1.37, 23.82], [0.0, 5.69, 25.52], [2.01, 2.94, 24.97], [3.95, 2.75, 25.1], [1.96, 3.84, 26.64], [1.98, 7.27, 6.82], [0.0, 0.03, 7.79], [1.98, 8.4, 8.18], [3.97, 8.81, 8.08], [1.98, 7.27, 9.61], [1.98, 10.22, 9.41], [0.0, 8.56, 10.97], [2.0, 11.3, 10.92], [3.96, 5.79, 10.95], [1.98, 10.06, 12.34], [1.98, 7.21, 12.36], [0.0, 11.39, 13.77], [1.98, 8.46, 13.77], [0.0, 8.64, 13.77], [1.98, 7.21, 15.18], [1.98, 10.06, 15.21], [0.0, 8.53, 16.61], [1.98, 11.31, 16.61], [0.0, 5.79, 16.61], [1.98, 10.06, 18.02], [1.98, 7.21, 18.05], [0.0, 11.39, 19.45], [1.98, 8.46, 19.45], [0.0, 8.64, 19.45], [1.98, 7.15, 20.9], [1.98, 10.01, 20.95], [0.0, 8.56, 22.26], [1.99, 11.36, 22.3], [3.96, 5.76, 22.36], [1.97, 10.04, 23.82], [1.98, 7.14, 23.79], [0.0, 0.03, 25.14], [1.99, 8.47, 25.02], [3.96, 8.73, 25.2], [1.97, 7.49, 26.64], [1.96, 2.27, 44.42], [3.94, 3.87, 44.38], [1.96, 0.16, 43.12], [3.95, 1.98, 43.05], [1.96, 4.03, 42.76], [3.94, 0.32, 41.39], [1.96, 1.9, 41.39], [3.95, 5.35, 40.09], [1.96, 3.96, 40.05], [3.95, 2.57, 40.06], [3.95, 0.35, 38.77], [1.96, 1.9, 38.7], [1.96, 3.91, 37.41], [1.96, 0.12, 37.19], [3.95, 2.03, 36.97], [3.95, 4.03, 35.68], [1.96, 5.58, 35.61], [1.96, 3.37, 34.31], [3.95, 1.98, 34.3], [1.96, 0.59, 34.28], [3.95, 4.04, 32.97], [1.96, 5.63, 32.93], [3.95, 1.92, 31.61], [1.96, 3.9, 31.32], [1.96, 0.04, 31.13], [1.96, 2.05, 29.85], [3.95, 3.57, 29.79], [3.95, 1.37, 28.64], [1.96, 11.39, 28.45], [1.96, 4.22, 28.36], [3.95, 7.98, 44.42], [1.96, 9.57, 44.38], [3.94, 5.86, 43.12], [1.96, 7.68, 43.05], [3.94, 9.74, 42.76], [1.96, 6.02, 41.39], [3.95, 7.6, 41.39], [1.96, 11.06, 40.09], [3.95, 9.66, 40.05], [1.96, 8.27, 40.06], [1.96, 6.05, 38.77], [3.95, 7.6, 38.7], [3.94, 9.61, 37.41], [3.95, 5.82, 37.19], [1.96, 7.73, 36.97], [1.96, 9.74, 35.68], [3.95, 11.29, 35.61], [3.95, 9.08, 34.31], [1.96, 7.68, 34.3], [3.95, 6.29, 34.28], [1.96, 9.77, 32.97], [3.95, 11.34, 32.91], [1.96, 7.63, 31.58], [3.95, 9.53, 31.41], [3.95, 5.8, 31.28], [3.95, 7.79, 29.82], [1.96, 9.31, 29.78], [1.96, 7.14, 28.38], [3.94, 5.68, 28.82], [3.95, 9.97, 28.54]], "largest_force_eV_per_A": 0.059}, "notes_on_the_results": {"warnings": ["KNbO₃'s bare levels, and so the dipole, are those of its partly filled plane, and may be far from a real surface's. So may the line-up, where the crystals hardly bond.", "The Fermi level has reached r²SCAN's own conduction band, whose carriers hold it back, so the barriers are less sure. The edges are read just behind the relaxed atoms.", "A negative barrier's size isn't reliable, since the edges were corrected after the charge had settled, and the k-mesh misses the band's extremum. It means that there is little or no barrier, and that the other is about the gap.", "The joined cell has rearranged, moving an atom of O in KNbO₃ by 2.3 Å, and another search could end elsewhere."]}, "run_times": ["structure search with the learned potential PET-MAD and D3 (130 atoms): 223 s on 16 vCPUs (AMD EPYC).", "r²SCAN+rVV10 potentials and edges of a bulk crystal in our DFT code (5 atoms): 8 s on 16 vCPUs (Intel Xeon).", "HSE06 band edges of a bulk crystal in our DFT code (5 atoms): 6 s on 16 vCPUs (AMD EPYC).", "r²SCAN+rVV10 relaxation of a slab in our DFT code, 7 runs (60 to 130 atoms): 74 to 520 s each on 16 vCPUs (Intel Xeon).", "r²SCAN+rVV10 single point of a slab in our DFT code, 7 runs (60 to 130 atoms): 70 to 707 s each on 16 vCPUs (AMD EPYC, Intel Xeon)."]}